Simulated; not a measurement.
{"material": "F-43m CdS(110) on Pnma SrGd₂O₄(001)", "family": "junctions of semiconductors and insulators", "design": {"substrate": "SrGd2O4", "film": "CdS F-43m", "fit": 1}, "method": "One abrupt interface between two stoichiometric slabs in vacuum, at 0 K, with the film strained to the substrate. Indices are on the axes of each space group's standard setting. Each crystal was relaxed beforehand in r²SCAN+rVV10 in VASP. The learned potential PET-MAD ranked its faces and endings, and with D3 chose the arrangement, and but for magnetic metals and some other magnets set the film's thinning and inner displacements and each slab's far face, which DFT holds as they are. r²SCAN+rVV10 in our DFT code (PAW, 480 eV, dipole correction) relaxed up to 6 Å on each side of the interface, and the same atoms of each slab alone, for up to three pairs of endings. The values are those of the pair with the highest work of separation less the cost of its two cuts, which is the potential's less what the bare slabs gain in DFT. Band edges are those of the unstrained bulk crystals in HSE06, plus any spin–orbit shift from r²SCAN in VASP, lined up by the atoms' potentials in each slab's middle, and followed to the interface along any field there.", "check_against_measurements": {"summary": "The valence offsets were compared with published measurements on 103 pairs, whatever face was measured, and the conduction offsets on 40, many of them derived from measured gaps. They were 0.91 and 0.93 eV off (root mean square). Half of the valence offsets were within 0.38 eV, but 19 missed by over 1 eV, and the worst by 3.9 eV. Sorted afterwards, those with a face that is said to be made neutral by a partly filled plane, or with a warning of a field, did no better than predicting no change, and those with a gap of over 6 eV were about 1.2 eV off. The work and the dipole are unchecked. About a fifth of the library was added after this comparison: most of its magnets, ordered alloys and semimetals, every crystal of over 24 atoms, and those with Pr, Nd or a noble gas.", "properties": {"valence offset": {"bar": "missed, with a mean error in a change of 0.92 eV, against a bar of 0.35 and 1.76 for predicting no change", "least_change_taken_as_resolved": "0.95 eV"}, "conduction offset": {"bar": "missed, with a mean error in a change of 0.70 eV, against a bar of 0.35 and 1.42 for predicting no change", "least_change_taken_as_resolved": "0.95 eV"}}}, "known_limit": "Where our DFT code holds a lanthanide's 4f shell in the core, it uses pslibrary's PAW files with an added f projector. That projector was set by agreement with VASP, so a repeat in VASP isn't wholly independent. Our DFT code often warns that a k-mesh, which is shifted off Γ, lacks the crystal's symmetry. For 107 bulk crystals with that warning, the HSE06 gaps were within 0.1 eV of VASP's. Its effect on the slabs is untested.", "warnings": ["The 4f electrons of Gd are held in the core, as for a trivalent atom, by pslibrary's PAW files with an added f projector that was set by agreement with VASP.", "Only those faces of SrGd₂O₄ that have small cells were tried, so it may have one of lower energy.", "Nothing tests how far the two crystals would react in time, or whether this interface could be grown. Other faces, endings or oxygen contents can give very different values."], "substrate": {"formula": "SrGd2O4", "space_group": "Pnma", "lattice_lengths_A": [10.054, 3.45, 11.98], "face": "(001)", "cells_in_the_ending": 1, "outer_planes_before_relaxing": "O, O at 0.4 Å, Sr at 0.8 Å, Gd₂ at 1.3 Å", "on_the_relaxed_bare_face": "each element's outermost atom lies at a depth of 0.0 Å for O, 0.8 Å for Sr and 0.9 Å for Gd", "hse06_gap_eV": 5.09, "r2scan_rvv10_gap_without_spin_orbit_coupling_eV": 4.07, "spin_orbit_coupling_included": true, "bare_ionisation_energy_eV": 6.23, "bare_electron_affinity_eV": 1.14}, "film": {"formula": "CdS", "space_group": "F-43m", "lattice_lengths_A": [5.862, 5.862, 5.862], "face": "(110)", "cells_in_the_ending": 1, "outer_planes_before_relaxing": "CdS, CdS at 2.1 Å", "on_the_relaxed_bare_face": "each element's outermost atom lies at a depth of 0.0 Å for S and 0.7 Å for Cd", "note": "The lattice lengths are the unstrained crystal's, and the bare levels the strained film's.", "hse06_gap_eV": 2.11, "r2scan_rvv10_gap_without_spin_orbit_coupling_eV": 1.5, "spin_orbit_coupling_included": true, "bare_ionisation_energy_eV": 6.66, "bare_electron_affinity_eV": 4.55}, "fit": "3 cells of CdS(110) on 2 of SrGd₂O₄(001), with [1-1-2] along [010], in 69.4 Å² and 178 atoms; the film is strained by −1.0% and −3.9% in the plane and +2.8% along its normal", "values": {"valence_offset_eV": 0.46, "conduction_offset_eV": -2.52, "work_of_separation_J_per_m2": 0.74, "shortest_distance_across_A": 2.19, "interface_dipole_eV": 0.89, "alignment": "straddling (type I), with the lower conduction edge in CdS and the higher valence edge in CdS"}, "standard_errors": {}, "definitions": {"valence_offset_eV": "The film's valence edge less the substrate's.", "conduction_offset_eV": "The film's conduction edge less the substrate's.", "work_of_separation_J_per_m2": "The energy to part the interface into two relaxed slabs, with the film still strained.", "shortest_distance_across_A": "The shortest distance between an atom of the substrate and one of the film.", "interface_dipole_eV": "How far joining raises the film's levels against the substrate's, from where a common vacuum level puts them."}, "search": ["the learned potential PET-MAD, with D3's dispersion, relaxed 32 placings, and has a work of separation of 0.87 J/m² for this one", "SrGd₂O₄ ends, before relaxing and in one cell of its face, in O, O at 0.4 Å, Sr at 0.8 Å, Gd₂ at 1.3 Å", "CdS ends, before relaxing and in one cell of its face, in CdS, CdS at 2.1 Å", "the potential has no spin, and was given Y in place of Gd"], "other_endings": [], "bonding": "shortest distance across 2.19 Å (Cd–O, the film's atom first); contacts within 1.17 times their covalent radii and 0.7 Å of both atoms' shortest: Cd–O 2.9 per nm² at 2.19–2.27 Å, S–Gd 2.9 per nm² at 2.89–3.46 Å, S–Sr 2.9 per nm² at 3.08–3.12 Å", "structure": {"cell_A": [[6.901, 0.0, 0.0], [0.0, 10.054, 0.0], [0.0, 0.0, 60.48]], "symbols": "O O Sr Gd Gd O O O O Gd Gd Sr O O O O Sr Gd Gd O O O O Gd Gd Sr O O O O Sr Gd Gd O O O O Gd Gd Sr O O O O Sr Gd Gd O O O O Gd Gd Sr O O O O Sr Gd Gd O O O O Gd Gd Sr O O O O Sr Gd Gd O O O O Gd Gd Sr O O O O Sr Gd Gd O O O O Gd Gd Sr O O O O Sr Gd Gd O O O O Gd Gd Sr O O Cd S Cd S Cd S Cd S Cd S Cd S Cd S Cd S Cd S Cd S Cd S Cd S Cd S Cd S Cd S Cd S Cd S Cd S Cd S Cd S Cd S Cd S Cd S Cd S Cd S Cd S Cd S Cd S Cd S Cd S Cd S Cd S Cd S", "substrate_atoms": 112, "positions_from_the_learned_potential_A": [[0.86, 5.3, 7.34], [2.59, 2.18, 7.97], [0.86, 7.5, 8.1], [2.59, 4.38, 8.26], [0.86, 0.98, 8.46], [2.59, 9.36, 8.56], [2.59, 6.48, 9.58], [0.86, 3.81, 9.95], [0.86, 0.71, 10.6], [2.59, 9.22, 10.98], [0.86, 5.78, 11.03], [2.59, 2.59, 11.36], [0.86, 7.95, 11.79], [2.59, 5.13, 12.23], [2.59, 0.11, 13.03], [0.86, 2.87, 13.47], [2.59, 7.54, 13.83], [0.86, 0.75, 14.27], [2.59, 4.19, 14.3], [0.86, 5.76, 14.67], [0.86, 8.74, 15.41], [2.59, 1.31, 15.84], [2.59, 4.3, 16.57], [0.86, 5.86, 16.95], [2.59, 9.31, 16.97], [0.86, 2.51, 17.41], [2.59, 7.18, 17.77], [0.86, 9.95, 18.22], [0.86, 4.92, 19.02], [2.59, 2.15, 19.46], [0.86, 7.54, 19.82], [2.59, 4.28, 20.27], [0.86, 0.83, 20.29], [2.59, 9.33, 20.66], [2.59, 6.34, 21.4], [0.86, 3.72, 21.83], [0.86, 0.73, 22.56], [2.59, 9.22, 22.94], [0.86, 5.77, 22.96], [2.59, 2.51, 23.4], [0.86, 7.9, 23.76], [2.59, 5.13, 24.21], [2.58, 0.2, 24.89], [0.86, 2.91, 25.47], [2.59, 7.54, 25.84], [0.86, 0.74, 26.13], [2.6, 4.18, 26.25], [0.88, 5.7, 26.64], [0.9, 8.86, 27.2], [2.66, 1.37, 27.68], [2.59, 4.25, 28.6], [0.85, 5.92, 28.78], [2.58, 9.32, 28.82], [0.91, 2.48, 29.07], [2.59, 7.15, 29.1], [0.83, 0.25, 29.76], [4.31, 5.3, 7.34], [6.04, 2.18, 7.97], [4.31, 7.5, 8.1], [6.04, 4.38, 8.26], [4.31, 0.98, 8.46], [6.04, 9.36, 8.56], [6.04, 6.48, 9.58], [4.31, 3.81, 9.95], [4.31, 0.71, 10.6], [6.04, 9.22, 10.98], [4.31, 5.78, 11.03], [6.04, 2.59, 11.36], [4.31, 7.95, 11.79], [6.04, 5.13, 12.23], [6.04, 0.11, 13.03], [4.31, 2.87, 13.47], [6.04, 7.54, 13.83], [4.31, 0.75, 14.27], [6.04, 4.19, 14.3], [4.31, 5.76, 14.67], [4.31, 8.74, 15.41], [6.04, 1.31, 15.84], [6.04, 4.3, 16.57], [4.31, 5.86, 16.95], [6.04, 9.31, 16.97], [4.31, 2.51, 17.41], [6.04, 7.18, 17.77], [4.31, 9.95, 18.22], [4.31, 4.92, 19.02], [6.04, 2.15, 19.46], [4.31, 7.54, 19.82], [6.04, 4.28, 20.27], [4.31, 0.83, 20.29], [6.04, 9.33, 20.66], [6.04, 6.34, 21.4], [4.31, 3.72, 21.83], [4.31, 0.73, 22.56], [6.04, 9.22, 22.94], [4.31, 5.77, 22.96], [6.04, 2.51, 23.4], [4.31, 7.9, 23.76], [6.04, 5.13, 24.21], [6.05, 0.17, 24.91], [4.32, 2.92, 25.4], [6.02, 7.53, 25.9], [4.31, 0.78, 26.14], [6.03, 4.18, 26.25], [4.3, 5.68, 26.61], [4.26, 8.9, 27.21], [5.98, 1.33, 27.67], [6.06, 4.22, 28.6], [4.3, 5.83, 28.82], [6.05, 9.31, 28.77], [4.32, 2.35, 29.34], [6.01, 7.14, 28.74], [4.35, 9.83, 30.09], [0.34, 0.85, 52.47], [2.47, 1.85, 53.14], [3.46, 1.13, 50.96], [3.53, 8.66, 50.77], [0.03, 1.1, 48.67], [2.41, 1.93, 48.76], [3.45, 1.13, 46.59], [3.53, 8.67, 46.59], [0.0, 1.13, 44.46], [2.38, 1.96, 44.46], [3.45, 1.13, 42.33], [3.53, 8.67, 42.33], [0.0, 1.13, 40.2], [2.38, 1.96, 40.2], [3.45, 1.13, 38.07], [3.53, 8.67, 38.07], [6.86, 1.25, 35.87], [2.41, 1.88, 35.9], [3.57, 1.17, 33.77], [3.47, 8.72, 33.84], [0.54, 0.46, 31.93], [2.44, 2.21, 31.72], [2.64, 4.2, 52.47], [4.77, 5.2, 53.14], [5.76, 4.48, 50.96], [5.83, 1.96, 50.77], [2.33, 4.45, 48.67], [4.71, 5.28, 48.76], [5.75, 4.48, 46.59], [5.83, 1.96, 46.59], [2.3, 4.48, 44.46], [4.68, 5.32, 44.46], [5.75, 4.48, 42.33], [5.83, 1.96, 42.33], [2.3, 4.48, 40.2], [4.68, 5.32, 40.2], [5.75, 4.48, 38.07], [5.83, 1.96, 38.07], [2.43, 4.36, 36.12], [4.75, 5.26, 35.85], [5.78, 4.43, 33.64], [5.98, 1.88, 33.55], [2.58, 4.58, 32.39], [4.68, 5.52, 31.62], [4.94, 7.55, 52.47], [0.17, 8.56, 53.14], [1.16, 7.83, 50.96], [1.23, 5.31, 50.77], [4.63, 7.8, 48.67], [0.11, 8.63, 48.76], [1.15, 7.84, 46.59], [1.23, 5.32, 46.59], [4.6, 7.84, 44.46], [0.08, 8.67, 44.46], [1.15, 7.84, 42.33], [1.23, 5.32, 42.33], [4.6, 7.84, 40.2], [0.08, 8.67, 40.2], [1.15, 7.84, 38.07], [1.23, 5.32, 38.07], [4.57, 7.79, 35.94], [6.89, 8.77, 36.05], [1.1, 7.83, 34.06], [1.15, 5.32, 34.17], [4.63, 8.24, 31.68], [0.25, 8.05, 31.76]], "relaxed_positions_A": [[0.86, 5.3, 7.34], [2.59, 2.18, 7.97], [0.86, 7.5, 8.1], [2.59, 4.38, 8.26], [0.86, 0.98, 8.46], [2.59, 9.36, 8.56], [2.59, 6.48, 9.58], [0.86, 3.81, 9.95], [0.86, 0.71, 10.6], [2.59, 9.22, 10.98], [0.86, 5.78, 11.03], [2.59, 2.59, 11.36], [0.86, 7.95, 11.79], [2.59, 5.13, 12.23], [2.59, 0.11, 13.03], [0.86, 2.87, 13.47], [2.59, 7.54, 13.83], [0.86, 0.75, 14.27], [2.59, 4.19, 14.3], [0.86, 5.76, 14.67], [0.86, 8.74, 15.41], [2.59, 1.31, 15.84], [2.59, 4.3, 16.57], [0.86, 5.86, 16.95], [2.59, 9.31, 16.97], [0.86, 2.51, 17.41], [2.59, 7.18, 17.77], [0.86, 9.95, 18.22], [0.86, 4.92, 19.02], [2.59, 2.15, 19.46], [0.86, 7.54, 19.82], [2.59, 4.28, 20.27], [0.86, 0.83, 20.29], [2.59, 9.33, 20.66], [2.59, 6.34, 21.4], [0.86, 3.72, 21.83], [0.86, 0.73, 22.56], [2.59, 9.22, 22.94], [0.86, 5.77, 22.96], [2.59, 2.51, 23.4], [0.86, 7.9, 23.76], [2.59, 5.13, 24.21], [2.57, 0.19, 24.93], [0.86, 2.92, 25.46], [2.59, 7.56, 25.82], [0.87, 0.75, 26.19], [2.6, 4.19, 26.27], [0.88, 5.75, 26.67], [0.91, 8.83, 27.29], [2.65, 1.4, 27.75], [2.59, 4.26, 28.65], [0.86, 5.95, 28.85], [2.57, 9.32, 28.92], [0.9, 2.52, 29.14], [2.61, 7.16, 29.37], [0.82, 0.31, 29.88], [4.31, 5.3, 7.34], [6.04, 2.18, 7.97], [4.31, 7.5, 8.1], [6.04, 4.38, 8.26], [4.31, 0.98, 8.46], [6.04, 9.36, 8.56], [6.04, 6.48, 9.58], [4.31, 3.81, 9.95], [4.31, 0.71, 10.6], [6.04, 9.22, 10.98], [4.31, 5.78, 11.03], [6.04, 2.59, 11.36], [4.31, 7.95, 11.79], [6.04, 5.13, 12.23], [6.04, 0.11, 13.03], [4.31, 2.87, 13.47], [6.04, 7.54, 13.83], [4.31, 0.75, 14.27], [6.04, 4.19, 14.3], [4.31, 5.76, 14.67], [4.31, 8.74, 15.41], [6.04, 1.31, 15.84], [6.04, 4.3, 16.57], [4.31, 5.86, 16.95], [6.04, 9.31, 16.97], [4.31, 2.51, 17.41], [6.04, 7.18, 17.77], [4.31, 9.95, 18.22], [4.31, 4.92, 19.02], [6.04, 2.15, 19.46], [4.31, 7.54, 19.82], [6.04, 4.28, 20.27], [4.31, 0.83, 20.29], [6.04, 9.33, 20.66], [6.04, 6.34, 21.4], [4.31, 3.72, 21.83], [4.31, 0.73, 22.56], [6.04, 9.22, 22.94], [4.31, 5.77, 22.96], [6.04, 2.51, 23.4], [4.31, 7.9, 23.76], [6.04, 5.13, 24.21], [6.05, 0.15, 24.96], [4.32, 2.93, 25.39], [6.03, 7.55, 25.9], [4.31, 0.79, 26.18], [6.03, 4.18, 26.28], [4.3, 5.73, 26.66], [4.25, 8.88, 27.29], [5.98, 1.39, 27.73], [6.06, 4.24, 28.66], [4.3, 5.85, 28.89], [6.03, 9.35, 28.86], [4.31, 2.38, 29.4], [6.01, 7.18, 28.93], [4.34, 9.89, 30.22], [0.36, 0.88, 52.62], [2.49, 1.88, 53.29], [3.48, 1.16, 51.11], [3.55, 8.69, 50.92], [0.05, 1.13, 48.81], [2.43, 1.96, 48.9], [3.47, 1.16, 46.74], [3.55, 8.7, 46.74], [0.02, 1.16, 44.61], [2.4, 2.0, 44.61], [3.47, 1.16, 42.48], [3.55, 8.7, 42.48], [0.02, 1.16, 40.35], [2.4, 2.0, 40.34], [3.47, 1.16, 38.22], [3.55, 8.7, 38.21], [6.88, 1.28, 36.01], [2.44, 1.9, 36.04], [3.57, 1.19, 33.86], [3.48, 8.73, 33.95], [0.54, 0.52, 32.04], [2.43, 2.27, 31.84], [2.66, 4.23, 52.62], [4.79, 5.24, 53.29], [5.78, 4.51, 51.11], [5.85, 1.99, 50.92], [2.35, 4.48, 48.81], [4.73, 5.31, 48.9], [5.77, 4.51, 46.74], [5.85, 2.0, 46.74], [2.32, 4.51, 44.61], [4.7, 5.35, 44.61], [5.77, 4.51, 42.48], [5.85, 2.0, 42.48], [2.32, 4.51, 40.35], [4.7, 5.35, 40.34], [5.77, 4.51, 38.22], [5.85, 2.0, 38.21], [2.43, 4.38, 36.25], [4.75, 5.3, 36.02], [5.78, 4.48, 33.8], [5.98, 1.93, 33.72], [2.59, 4.63, 32.54], [4.71, 5.49, 31.73], [4.96, 7.58, 52.62], [0.19, 8.59, 53.29], [1.18, 7.86, 51.11], [1.25, 5.34, 50.92], [4.65, 7.83, 48.81], [0.13, 8.66, 48.9], [1.17, 7.87, 46.74], [1.25, 5.35, 46.74], [4.62, 7.87, 44.61], [0.09, 8.7, 44.61], [1.17, 7.87, 42.48], [1.25, 5.35, 42.48], [4.62, 7.87, 40.35], [0.09, 8.7, 40.34], [1.17, 7.87, 38.22], [1.25, 5.35, 38.21], [4.57, 7.83, 36.05], [6.89, 8.8, 36.21], [1.09, 7.89, 34.19], [1.15, 5.37, 34.32], [4.6, 8.23, 31.74], [0.21, 8.12, 31.91]], "largest_force_eV_per_A": 0.059}, "run_times": ["structure search with the learned potential PET-MAD and D3 (178 atoms): 332 s on 16 vCPUs (AMD EPYC).", "r²SCAN+rVV10 potentials and edges of a bulk crystal in our DFT code (28 atoms): 7 s on 16 vCPUs (AMD EPYC).", "HSE06 band edges of a bulk crystal in our DFT code (28 atoms): 85 s on 60 vCPUs (AMD EPYC).", "r²SCAN+rVV10 potentials and edges of a bulk crystal in our DFT code (2 atoms): 13 s on 16 vCPUs (Intel Xeon).", "HSE06 band edges of a bulk crystal in our DFT code (2 atoms): 7 s on 16 vCPUs (Intel Xeon).", "r²SCAN+rVV10 relaxation of a slab in our DFT code, 3 runs (112 to 178 atoms): 518 to 7,700 s each on 16 vCPUs (AMD EPYC, Intel Xeon).", "r²SCAN+rVV10 single point of a slab in our DFT code, 2 runs (112 to 178 atoms): 248 to 3,865 s each on 16 vCPUs (Intel Xeon).", "r²SCAN+rVV10 relaxation of a slab in our DFT code (66 atoms): 34 s on 16 vCPUs (Intel Xeon).", "r²SCAN+rVV10 single point of a slab in our DFT code (66 atoms): 46 s on 16 vCPUs (Intel Xeon)."]}